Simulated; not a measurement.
{"property": "how strain changes a point defect's energies", "host": "wurtzite GaN", "formula": "GaN", "defect": "P on a site of N paired with a vacancy of Ga", "symbol": "P_N–v_Ga", "method": "Plane-wave PAW DFT, in a supercell of 156 sites with one k-point away from Γ, Gaussian smearing of 0.01 eV and no symmetry, at 0 K and without vibrations, dispersion or spin–orbit coupling. Each charge starts from its own lowest site, structure and spin, which a search of many sites, rebonded shapes and random moves had found in r²SCAN and HSE06, without strain and with an older build. HSE06 relaxed the atoms to 0.005 eV/Å without strain, and to 0.01 at each strain of the series. DD-r²SCAN and r²SCAN each moved the atoms again, without strain. Each method has its own lattice and elastic constants, and its cutoff's middle is 510 eV in HSE06, 570 eV in DD-r²SCAN and 570 eV in r²SCAN. DD-r²SCAN is a dielectric-dependent global hybrid on r²SCAN, whose 18.4% of exact exchange is the inverse of r²SCAN's optical permittivity. G₀W₀ gives only the slope of the host's gap, on r²SCAN's orbitals and lattice and among 6×6×2 k-points, and warned that its gap or screening isn't converged. Each relaxed cell was searched for lower electronic states. A strained one starts from the unstrained structure and magnetic order, so another form may come lower under strain. Dipoles come from the stress less the perfect supercell's, averaged over the defect's own symmetry. Charged formation energies have Kumagai and Oba's correction, with r²SCAN's static permittivity and its slope in the strain. Their dipoles take the band edge's own slope, in place of the program's estimated offset.", "known_error": "Against measurements, and as a share of their mean size, HSE06 missed the volumes of 12 dopants in Si, Ge, GaAs and diamond by 20% on average, the pressure shifts of 16 levels in Si, Ge, GaAs and InP by 19%, and the traceless dipoles of 6 defects in Si and diamond by 26%, with every clear sign right. Most of those levels' shifts are largely the band's own. No other host was checked, and so no oxide or nitride.", "definitions": "Strain and stress are positive in tension. The conventional cell's a lies along x and its b in the plane of x and y, and tensors are listed as xx, yy, zz, yz, xz and xy. The elastic dipole is minus the formation energy's slope in the strain, with the atoms' chemical potentials fixed. The relaxation volume is that energy's slope in the pressure, where 1 Å³ is 6.24 meV/GPa. It's the crystal's change of volume at a fixed number of sites. An atom's listed neighbours are only its nearest, and may leave out bonds that are over about a tenth longer. So these volumes and the series leave out the new site that a vacancy's atom may take elsewhere, which its formation volume and enthalpy would include. A charged defect's values depend on where its electrons go, and have the Fermi level tied to the valence band's top unless they name the conduction band. Where a strain splits either edge, dipoles and slopes take its mean, while the series takes the highest valence state and the lowest conduction one. Under biaxial strain the crystal is a film on the named plane with a free face, and under uniaxial stress a bar along the named direction with free sides, both by linear elasticity. Slopes are for the printed orientation under each equivalent plane or direction. The series takes at each sign the one that lowers the energy most, as if the defect could turn. The values hold only for the printed form and its copies under the host's symmetry. Any form on an unlike site or along an unlike bond (basal instead of along c, or the reverse) wasn't strained, though it can lie close in energy and have slopes of the other sign.", "notes": ["By the search it can also take the charge -2, -1 and 0, at which it wasn't strained."], "host_crystal": {"space_group": "P6_3mc", "a_b_c_Å": {"HSE06": [3.185, 3.185, 5.178], "DD-r²SCAN": [3.171, 3.171, 5.157], "r²SCAN": [3.184, 3.184, 5.184]}, "volume_per_atom_Å3": {"HSE06": 11.37, "DD-r²SCAN": 11.23, "r²SCAN": 11.38}, "bulk_modulus_GPa": {"HSE06": 199, "DD-r²SCAN": 209, "r²SCAN": 196}, "elastic_constants_in_HSE06_GPa": {"C11": 368, "C12": 134, "C13": 96, "C33": 402, "C44": 101, "C66": 117}, "band_gap_eV": {"HSE06": 3.22, "DD-r²SCAN": 3.81, "r²SCAN": 2.37}, "gap_under_pressure_meV_per_GPa": {"HSE06": 38.6, "DD-r²SCAN": 37.6, "r²SCAN": 35.7, "G₀W₀": 46.2}, "dipole_to_add_per_unit_charge_for_the_conduction_band_in_HSE06_eV": [5.9, 5.9, 11.2, 0.0, 0.0, 0.0]}, "states": [{"charge": -3, "net_spin_μB": 0, "structure_in_HSE06": {"point_group_within_0.1_Å": "m", "in_words": "One P has 3 Ga at 2.24 to 2.25 Å, and lies 0.58 Å from a site of N, which in the perfect crystal has 4 neighbours at a mean 1.95 Å. A site of Ga, which in the perfect crystal has 4 neighbours at a mean 1.95 Å, is empty, with 1 P at 1.36 Å and 3 N at 2.21 to 2.28 Å from its middle. The host's other largest moves are N by 0.33 Å.", "nearest_atoms_Å": ["P 0.00 0.65 -0.22", "N -1.81 -1.69 -0.52", "N 1.81 -1.70 -0.51", "Ga 1.63 2.10 0.26", "Ga -1.63 2.10 0.25", "Ga 0.00 1.14 -2.41", "N -0.01 -0.64 2.50"]}, "Bader_charges_and_volumes_in_HSE06": "P -0.89 e and 21.8 Å³; the perfect host's Ga +1.69 e and 9.1 Å³; the perfect host's N -1.69 e and 13.7 Å³", "elastic_dipole_eV": {"HSE06": [13.8, 11.1, 21.9, 2.3, 0.0, 0.0], "DD-r²SCAN": [14.2, 11.6, 22.6, 2.3, 0.0, 0.0], "r²SCAN": [12.3, 9.6, 21.3, 2.2, 0.0, 0.0]}, "relaxation_volume_Å3": {"HSE06": 12.6, "DD-r²SCAN": 12.4, "r²SCAN": 11.7}, "relaxation_volume_with_the_Fermi_level_at_the_conduction_band_Å3": {"HSE06": -6.0, "DD-r²SCAN": -5.7, "r²SCAN": -5.4}, "slopes_of_the_formation_energy": {"meV_per_%_of_biaxial_strain": {"(0 0 1)": {"HSE06": -144, "DD-r²SCAN": -148, "r²SCAN": -119}}, "meV_per_%_of_strain_under_uniaxial_stress": {"[1 0 0]": {"HSE06": -67, "DD-r²SCAN": -67, "r²SCAN": -58}, "[1 1 0], [0 1 0]": {"HSE06": -40, "DD-r²SCAN": -41, "r²SCAN": -31}}}}], "agreement_of_the_methods": "Each of the defect's volumes and slopes has 3 methods. Of the 5 that aren't close to zero, they agree on every sign, and their range is a median 14% of the largest size.", "series_in_HSE06": {"hydrostatic_pressure": {"volume_change_%": [-1.5, 0.0, 1.5], "pressure_GPa": [3.09, 0.0, -2.88], "band_gap_eV": [3.341, 3.225, 3.11], "charge_-3": {"change_in_formation_energy_meV": [225, 0, -238], "mean_distance_from_P_to_its_3_nearest_Ga_Å": [2.234, 2.24, 2.246], "mean_distance_from_an_empty_site_of_Ga_to_its_neighbours_Å": [1.99, 2.021, 2.051]}}, "biaxial_strain_on_(0 0 1)": {"strain_%": [-2.0, -1.0, 0.0, 1.0, 2.0], "stress_GPa": [-9.77, -4.71, 0.0, 4.37, 8.4], "volume_change_per_unit_strain": 1.52, "band_gap_eV": [3.321, 3.282, 3.225, 3.094, 2.944], "rise_of_the_valence_top_beyond_its_mean_slope_meV": [15, 4, 0, 62, 137], "charge_-3": {"change_in_formation_energy_meV": [187, 119, 0, -347, -777], "mean_distance_from_P_to_its_3_nearest_Ga_Å": [2.23, 2.235, 2.24, 2.246, 2.253], "mean_distance_from_an_empty_site_of_Ga_to_its_neighbours_Å": [1.953, 1.985, 2.021, 2.061, 2.111]}}, "uniaxial_stress_along_[1 0 0]_unless_another_is_named": {"strain_%": [-1.0, 0.0, 1.0], "stress_GPa": [-3.15, 0.0, 3.02], "volume_change_per_unit_strain": 0.52, "band_gap_eV": [3.206, 3.225, 3.166], "rise_of_the_valence_top_beyond_its_mean_slope_meV": [39, 0, 36], "charge_-3": {"direction": ["[1 1 0]", null, "[1 0 0]"], "change_in_formation_energy_meV": [-80, 0, -181], "mean_distance_from_P_to_its_3_nearest_Ga_Å": [2.238, 2.24, 2.243], "mean_distance_from_an_empty_site_of_Ga_to_its_neighbours_Å": [2.009, 2.021, 2.035]}}}, "run_times": ["HSE06 relaxation and search for lower states of the perfect supercell, in the DFT code (156 atoms): 30 s on one H200.", "HSE06 relaxation and search for lower states, in the DFT code (155 atoms): 31 s on one H200.", "HSE06 relaxations and searches for lower states under strain of the perfect supercell, in the DFT code, 3 runs (156 atoms): 46 to 88 s each on one H200.", "HSE06 relaxations and searches for lower states under strain of the perfect supercell, in the DFT code (156 atoms): 52 s on one H100.", "HSE06 relaxations and searches for lower states under strain, in the DFT code (155 atoms): 191 s on one H200.", "DD-r²SCAN relaxation and search for lower states of the perfect supercell, in the DFT code (156 atoms): 40 s on one H200.", "DD-r²SCAN relaxation and search for lower states, in the DFT code (155 atoms): 41 s on one H200.", "r²SCAN relaxation and search for lower states of the perfect supercell, in the DFT code (156 atoms): 181 s on 8 vCPUs (AMD EPYC).", "r²SCAN relaxation and search for lower states, in the DFT code (155 atoms): 225 s on 8 vCPUs (AMD EPYC)."]}